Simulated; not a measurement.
{"formula": "RaPb3Br8", "space_group": "Pm-3m", "property": "orbital make-up of the electronic states", "method": {"name": "r²SCAN+rVV10, with Löwdin's projections of the states", "program": "our DFT code", "known_error": "In our tests on 61 crystals, our DFT code and VASP agreed within 0.05 eV on a centre and 1 point on a share nine times in ten, but another choice of orbitals often changes a share by 10 to 60% of itself, and typically moves a centre by 0.1 eV, or by 0.3 for an early metal's d and 0.7 for a metal's p."}, "notes": ["Our DFT code projects the states on free atoms' orbitals, made orthogonal by Löwdin's method, and our own script averages over energy, so counts and shares are approximate.", "A shell's centre is the mean energy of the middle 80% of its filled states, over all its element's atoms, and its marks are the means around their 10% and 90% points. Its count includes its share of the bonds, so a formally empty shell has one too.", "Energies are from the valence-band top, and states are counted down to −17 eV. A shell may have gaps between its marks, so its centre is a mean and needn't be a level. Weight in a distant band can pull a mark far out, and the centre too.", "The shares of the highest filled and the lowest empty state are means over any states that are degenerate with them. Those within 0.3 eV can differ, since a flatter band nearby can outweigh that state.", "The rest of the states lies in shells that aren't named, such as most elements' outer s, or in no orbital, as between the atoms. Most metals' empty p shells aren't projected on, so their neighbours' counts and shares take in part of that weight.", "The empty d shell of Ra is projected on for the shares, and not for the counts.", "The d shell of Ra is wide enough to take in part of the neighbours' states, so its weight in the filled states can be too high.", "These states are calculated without spin–orbit coupling, which would split Br 4p and Pb 6p.", "The remaining notes are on the crystal's structure and ground state.", "Nearly all the compounds of Ra from which the hull is built are copies of like elements' compounds, so a missing competing phase is likelier than usual.", "Without spin–orbit coupling, the gap in r²SCAN+rVV10 of a halide of Tl or Pb is typically about 10% too narrow.", "With spin–orbit coupling a gap in r²SCAN+rVV10 is usually too narrow, so it needn't be nearer the real one than the gap without."], "caution": "The crystal's structure or ground state is in some doubt; see the notes after the results.", "values": {"filled_shells": {"Pb 6s": {"electrons_per_atom": 2.0, "centre_eV": -6.41, "lower_mark_eV": -7.1, "upper_mark_eV": -1.6}, "Pb 6p": {"electrons_per_atom": 1.3, "centre_eV": null, "lower_mark_eV": null, "upper_mark_eV": -1.2}, "Br 4p": {"electrons_per_atom": 5.5, "centre_eV": -1.24, "lower_mark_eV": -2.6, "upper_mark_eV": -0.3}}, "shares_within_0.3_eV_of_the_valence_band_top_percent": {"Br 4p": 95, "Pb 6s": 3, "Ra 6d": 1, "the rest": 1}, "shares_within_0.3_eV_of_the_conduction_band_bottom_percent": {"Pb 6p": 80, "Br 4p": 4, "Ra 6d": 4, "the rest": 12}, "shares_of_the_highest_filled_state_percent": {"Br 4p": 100}, "shares_of_the_lowest_empty_state_percent": {"Pb 6p": 81, "Ra 6d": 5, "Br 4p": 1, "Pb 6s": 1, "the rest": 12}}, "structure": {"cell": {"a": 7.449}, "sites": [["Ra", "1a", 0, 0, 0], ["Pb", "3c", 0, 0.5, 0.5], ["Br", "8g", 0.2579, 0.2579, 0.2579]], "relaxed_in": "r²SCAN+rVV10", "starting_structure": "a guess, made by putting other elements into another crystal's structure, with its cell estimated from like compounds, by learned potentials and a fit to DFT's volumes"}, "ground_state": {"method": "r²SCAN+rVV10", "program": "our DFT code", "energy_above_hull_meV_per_atom": 55, "magnetic_order": "none"}, "notes_on_the_results": {"notes": ["Part of Pb 6p lies far down, among the s bands, which pull its lower mark down to −13.6 eV, and can pull its centre too, which comes out at −3.36 eV, so neither is given as a value.", "The remaining notes are on the crystal's structure and ground state.", "The crystal's relaxation began in space group R-3m with 12 atoms in the primitive cell, and ended within 0.03 Å of the higher symmetry of space group Pm-3m.", "The crystal's strongest bonds, judged by their lengths, formed layers before its relaxation, and now form a three-dimensional network."]}, "run_times": {"this_property": ["Our DFT code, r²SCAN+rVV10 single point with density of states, 2 runs (12 atoms, 4×4×4 k-mesh, 8×8×8 k-mesh for the density of states): 12 to 34 s each on 16 vCPUs.", "Of these, the runs added for the analysis of the shells (methods run: r²SCAN+rVV10) used 9.1 vCPU-minutes.", "Of these, the runs added for the analysis of the band edges (methods run: r²SCAN+rVV10) used 3.2 vCPU-minutes.", "A calculation may also rest on runs that weren't added for it."]}}